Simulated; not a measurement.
{"formula": "K3Bi(PO4)2", "space_group": "P2_1/m", "property": "orbital make-up of the electronic states", "method": {"name": "r²SCAN, with Löwdin's projections of the states", "program": "our DFT code", "known_error": "In our tests on 61 crystals, our DFT code and VASP agreed within 0.05 eV on a centre and 1 point on a share nine times in ten, but another choice of orbitals often changes a share by 10 to 60% of itself, and typically moves a centre by 0.1 eV, or by 0.3 for an early metal's d and 0.7 for a metal's p."}, "notes": ["Our DFT code projects the states on free atoms' orbitals, made orthogonal by Löwdin's method, and our own script averages over energy, so counts and shares are approximate.", "A shell's centre is the mean energy of the middle 80% of its filled states, over all its element's atoms, and its marks are the means around their 10% and 90% points. Its count includes its share of the bonds, so a formally empty shell has one too.", "What a shell has below the lowest energy that is counted, as in the 2s bands of N, O and F, is left out, so its count can be short.", "Energies are from the valence-band top, and states are counted down to −12 eV, or −17 for K 3p and Bi 6s. A shell may have gaps between its marks, so its centre is a mean and needn't be a level. Weight in a distant band can pull a mark far out, and the centre too.", "The shares of the highest filled and the lowest empty state are means over any states that are degenerate with them. Those within 0.3 eV can differ, since a flatter band nearby can outweigh that state.", "The rest of the states lies in shells that aren't named, such as most elements' outer s, or in no orbital, as between the atoms. Most metals' empty p shells aren't projected on, so their neighbours' counts and shares take in part of that weight.", "These states are calculated without spin–orbit coupling, which would split Bi 6p.", "The remaining notes are on the crystal's structure and ground state.", "With spin–orbit coupling a gap in r²SCAN is usually too narrow, so it needn't be nearer the real one than the gap without."], "structure": {"cell": {"a": 7.439, "b": 5.663, "c": 9.549, "beta": 90.71}, "sites": [["K", "2e", 0.0161, 0.25, 0.1907], ["K", "2e", 0.2996, 0.25, 0.9165], ["K", "2e", 0.8593, 0.25, 0.5927], ["Bi", "2e", 0.5182, 0.25, 0.2863], ["P", "2e", 0.3062, 0.25, 0.5738], ["P", "2e", 0.7359, 0.25, 0.9159], ["O", "2e", 0.202, 0.25, 0.4338], ["O", "2e", 0.5093, 0.25, 0.5466], ["O", "2e", 0.6871, 0.25, 0.0741], ["O", "2e", 0.9392, 0.25, 0.8986], ["O", "4f", 0.2537, 0.0276, 0.6605], ["O", "4f", 0.3453, 0.5264, 0.1536]], "relaxed_in": "r²SCAN", "starting_structure": "a guess, made by putting other elements into another crystal's structure, and relaxing or resizing it with learned potentials"}, "values": {"filled_shells": {"K 3p": {"electrons_per_atom": 6.0, "centre_eV": -11.4, "lower_mark_eV": -11.7, "upper_mark_eV": -11.2}, "Bi 6s": {"electrons_per_atom": 1.9, "centre_eV": -7.79, "lower_mark_eV": -10.2, "upper_mark_eV": -0.8}, "Bi 6p": {"electrons_per_atom": 1.2, "centre_eV": -4.49, "lower_mark_eV": -7.2, "upper_mark_eV": -1.8}, "P 3p": {"electrons_per_atom": 1.1, "centre_eV": -4.64, "lower_mark_eV": -5.8, "upper_mark_eV": -2.7}, "O 2p": {"electrons_per_atom": 5.1, "centre_eV": -2.39, "lower_mark_eV": -5.8, "upper_mark_eV": -0.3}}, "shares_within_0.3_eV_of_the_valence_band_top_percent": {"O 2p": 95, "Bi 6s": 3, "Bi 6p": 1, "the rest": 2}, "shares_within_0.3_eV_of_the_conduction_band_bottom_percent": {"Bi 6p": 67, "O 2p": 9, "P 3p": 3, "the rest": 20}, "shares_of_the_highest_filled_state_percent": {"O 2p": 98, "Bi 6s": 1, "the rest": 1}, "shares_of_the_lowest_empty_state_percent": {"Bi 6p": 61, "P 3p": 6, "O 2p": 3, "the rest": 30}}, "ground_state": {"method": "r²SCAN", "program": "our DFT code", "energy_above_hull_meV_per_atom": 0, "magnetic_order": "none"}, "notes_on_the_results": {"notes": ["The highest energy at which K 3p holds most of the states is −11.12 eV, and the next band begins 0.70 eV above that.", "The remaining notes are on the crystal's structure and ground state.", "Without spin–orbit coupling, a wide gap in r²SCAN of an oxide of Bi is typically within about 10% of the measured edge of absorption."]}, "run_times": {"this_property": ["Our DFT code, r²SCAN single point with density of states (28 atoms, 60 k-points, 480-point k-mesh for the density of states): 48 s on 16 vCPUs (AMD EPYC)."]}}